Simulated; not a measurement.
{"property": "how strain changes a point defect's energies", "host": "polar Hf0.5Zr0.5O2 with its cations ordered", "formula": "HfZrO4", "defect": "Sc on a site of Hf paired with W on a site of Hf", "symbol": "Sc_Hf–W_Hf", "method": "Plane-wave PAW DFT, in a supercell of 144 sites with one k-point away from Γ, Gaussian smearing of 0.01 eV and no symmetry, at 0 K and without vibrations, dispersion or spin–orbit coupling. Each charge starts from its own lowest site, structure and spin, which a search of many sites, rebonded shapes and random moves had found in r²SCAN and HSE06, without strain and with an older build. HSE06 relaxed the atoms to 0.005 eV/Å without strain, and to 0.01 at each strain of the series. DD-r²SCAN and r²SCAN each moved the atoms again, without strain. Each method has its own lattice and elastic constants, and its cutoff's middle is 510 eV in HSE06, 570 eV in DD-r²SCAN and 570 eV in r²SCAN. DD-r²SCAN is a dielectric-dependent global hybrid on r²SCAN, whose 20.5% of exact exchange is the inverse of r²SCAN's optical permittivity. Each relaxed cell was searched for lower electronic states, with an open shell's net spin held. A strained one starts from the unstrained structure and magnetic order, so another form may come lower under strain. Dipoles come from the stress less the perfect supercell's, averaged over the defect's own symmetry. Charged formation energies have Kumagai and Oba's correction, with r²SCAN's static permittivity and its slope in the strain. Their dipoles take the band edge's own slope, in place of the program's estimated offset.", "known_error": "Against measurements, and as a share of their mean size, HSE06 missed the volumes of 12 dopants in Si, Ge, GaAs and diamond by 20% on average, the pressure shifts of 16 levels in Si, Ge, GaAs and InP by 19%, and the traceless dipoles of 6 defects in Si and diamond by 26%, with every clear sign right. Most of those levels' shifts are largely the band's own. No other host was checked, and so no oxide or nitride.", "definitions": "Strain and stress are positive in tension. The conventional cell's a lies along x and its b in the plane of x and y, and tensors are listed as xx, yy, zz, yz, xz and xy. The elastic dipole is minus the formation energy's slope in the strain, with the atoms' chemical potentials fixed. The relaxation volume is that energy's slope in the pressure, where 1 Å³ is 6.24 meV/GPa. It's the crystal's change of volume at a fixed number of sites. An atom's listed neighbours are only its nearest, and may leave out bonds that are over about a tenth longer. A charged defect's values depend on where its electrons go, and have the Fermi level tied to the valence band's top unless they name the conduction band. Where a strain splits either edge, dipoles and slopes take its mean, while the series takes the highest valence state and the lowest conduction one. Under biaxial strain the crystal is a film on the named plane with a free face, and under uniaxial stress a bar along the named direction with free sides, both by linear elasticity. The values hold only for the printed form and its copies under the host's symmetry. Any form on an unlike site or along an unlike bond wasn't strained, though it can lie close in energy and have slopes of the other sign.", "notes": ["By the search it can also take the charge -5, -4, -2 and +2, at which it wasn't strained.", "All the methods share a supercell and k-point that needn't have the host's symmetry. Where an unpaired electron has nearly equal orbitals to choose from, that can pick one or turn the dipole.", "At a biaxial strain of +2% in HSE06, the charge +1 may have changed its form, as an atom moved 0.41 Å and its energy is 26 meV lower than the stresses account for.", "At a biaxial strain of +2% in HSE06, the charge 0 may have changed its form, as an atom moved 0.35 Å."], "host_crystal": {"space_group": "Pc", "a_b_c_Å": {"HSE06": [5.256, 5.046, 5.072], "DD-r²SCAN": [5.242, 5.034, 5.059], "r²SCAN": [5.265, 5.051, 5.078]}, "β_in_HSE06_degrees": 90.2, "volume_per_atom_Å3": {"HSE06": 11.21, "DD-r²SCAN": 11.13, "r²SCAN": 11.25}, "bulk_modulus_GPa": {"HSE06": 215, "DD-r²SCAN": 227, "r²SCAN": 214}, "elastic_constants_in_HSE06_GPa": {"C11": 370, "C12": 141, "C13": 105, "C22": 415, "C23": 132, "C25": 3, "C33": 406, "C35": 3, "C44": 95, "C46": -2, "C55": 88, "C66": 130}, "band_gap_eV": {"HSE06": 5.63, "DD-r²SCAN": 6.36, "r²SCAN": 4.47}, "gap_under_pressure_meV_per_GPa": {"HSE06": 10.9, "DD-r²SCAN": 13.5, "r²SCAN": 13.0}, "dipole_to_add_per_unit_charge_for_the_conduction_band_in_HSE06_eV": [-0.3, 3.6, 4.3, 0.0, 0.6, 0.0]}, "states": [{"charge": 1, "net_spin_μB": 0, "structure_in_HSE06": {"point_group_within_0.1_Å": "1", "in_words": "One Sc has 7 O at 2.04 to 2.41 Å, and lies on a site of Hf, which in the perfect crystal has 7 neighbours at a mean 2.15 Å. One W has 1 O at 1.79 Å, 4 O at 1.94 to 2.02 Å and 2 O at 2.19 Å, and lies on a site of Hf, which in the perfect crystal has 7 neighbours at a mean 2.15 Å.", "nearest_atoms_Å": ["W 1.36 -1.36 -0.04", "Sc -1.36 1.36 0.04", "O 0.56 0.10 -0.70", "O 2.26 -2.60 -1.23", "O 0.11 -2.29 1.15", "O 1.81 -0.40 1.61", "O 3.05 -0.43 -0.64", "O -2.17 -0.33 -0.78", "O -2.70 2.35 1.25", "O -0.76 0.35 1.83", "O -0.20 2.60 -1.30", "O -0.20 -2.30 -1.25", "O 2.61 -2.68 1.20", "O -0.04 2.71 1.25", "O -2.90 2.37 -1.32"]}, "Bader_charges_and_volumes_in_HSE06": "Sc +2.19 e and 8.4 Å³; W +3.23 e and 8.6 Å³; the perfect host's Hf +2.78 e and 9.7 Å³; the perfect host's O -1.38 e and 11.9 Å³; the perfect host's Zr +2.74 e and 9.8 Å³", "elastic_dipole_eV": {"HSE06": [-1.5, -8.1, -6.4, 0.8, 0.1, -3.5], "DD-r²SCAN": [-2.5, -8.7, -6.9, 0.8, 0.1, -3.3], "r²SCAN": [-1.8, -7.5, -6.1, 0.8, 0.2, -3.1]}, "relaxation_volume_Å3": {"HSE06": -3.8, "DD-r²SCAN": -4.1, "r²SCAN": -3.7}, "relaxation_volume_with_the_Fermi_level_at_the_conduction_band_Å3": {"HSE06": -2.0, "DD-r²SCAN": -2.0, "r²SCAN": -1.6}, "slopes_of_the_formation_energy": {"meV_per_%_of_biaxial_strain": {"(0 0 1)": {"HSE06": 59, "DD-r²SCAN": 71, "r²SCAN": 56}}, "meV_per_%_of_strain_under_uniaxial_stress": {"[1 0 0]": {"HSE06": -19, "DD-r²SCAN": -13, "r²SCAN": -15}}}}, {"charge": 0, "net_spin_μB": 1, "structure_in_HSE06": {"point_group_within_0.04_Å": "1", "in_words": "One W has 7 O at 1.94 to 2.22 Å, and lies on a site of Hf, which in the perfect crystal has 7 neighbours at a mean 2.15 Å. One Sc has 6 O at 2.05 to 2.23 Å and 1 O at 2.48 Å, and lies on a site of Hf, which in the perfect crystal has 7 neighbours at a mean 2.15 Å. The largest moments, in μB, are 0.76 on W.", "nearest_atoms_Å": ["Sc 1.32 1.19 0.02", "W -1.32 -1.20 -0.02", "O -2.22 -2.76 -0.74", "O -0.42 0.01 -1.29", "O -0.88 -2.15 1.65", "O 0.33 -2.19 -0.70", "O 0.35 2.81 -0.79", "O -2.69 -0.28 1.22", "O 1.82 2.17 1.83", "O 3.02 2.20 -0.78", "O -0.15 0.15 1.20", "O 2.32 -0.21 -1.29", "O -2.91 -0.25 -1.24", "O 2.53 -0.21 1.26"]}, "Bader_charges_and_volumes_in_HSE06": "W +2.90 e and 9.6 Å³; Sc +2.19 e and 8.3 Å³", "elastic_dipole_eV": {"HSE06": [-4.9, -6.0, -5.4, 0.4, 0.0, 1.9], "DD-r²SCAN": [-5.2, -6.0, -5.4, 0.4, -0.2, 1.8], "r²SCAN": [-4.5, -5.2, -4.8, 0.4, -0.1, 1.7]}, "relaxation_volume_Å3": {"HSE06": -4.0, "DD-r²SCAN": -3.9, "r²SCAN": -3.6}, "slopes_of_the_formation_energy": {"meV_per_%_of_biaxial_strain": {"(0 0 1)": {"HSE06": 78, "DD-r²SCAN": 80, "r²SCAN": 69}}, "meV_per_%_of_strain_under_uniaxial_stress": {"[1 0 0]": {"HSE06": 23, "DD-r²SCAN": 24, "r²SCAN": 21}}}}, {"charge": -1, "net_spin_μB": 2, "structure_in_HSE06": {"point_group_within_0.04_Å": "1", "in_words": "One W has 7 O at 2.03 to 2.26 Å, and lies on a site of Hf, which in the perfect crystal has 7 neighbours at a mean 2.15 Å. One Sc has 7 O at 2.06 to 2.33 Å, and lies on a site of Hf, which in the perfect crystal has 7 neighbours at a mean 2.15 Å. The largest moments, in μB, are 1.53 on W.", "nearest_atoms_Å": ["Sc 1.30 1.17 -0.01", "W -1.30 -1.17 0.01", "O -0.82 -2.21 1.69", "O -2.24 -2.84 -0.72", "O 0.38 2.84 -0.77", "O -0.33 0.10 -1.29", "O -2.73 -0.25 1.22", "O 0.36 -2.23 -0.77", "O 1.82 2.15 1.83", "O -0.14 0.16 1.23", "O 3.03 2.19 -0.78", "O 2.36 -0.23 -1.30", "O 2.53 -0.22 1.25", "O -2.90 -0.23 -1.28"]}, "Bader_charges_and_volumes_in_HSE06": "W +2.50 e and 11.0 Å³; Sc +2.19 e and 8.3 Å³", "elastic_dipole_eV": {"HSE06": [-4.9, -0.7, -1.6, -0.2, -0.6, 0.5], "DD-r²SCAN": [-4.6, -0.2, -1.0, -0.2, -0.7, 0.4], "r²SCAN": [-4.4, -0.2, -1.0, -0.2, -0.7, 0.4]}, "relaxation_volume_Å3": {"HSE06": -1.9, "DD-r²SCAN": -1.5, "r²SCAN": -1.5}, "relaxation_volume_with_the_Fermi_level_at_the_conduction_band_Å3": {"HSE06": -3.7, "DD-r²SCAN": -3.6, "r²SCAN": -3.6}, "slopes_of_the_formation_energy": {"meV_per_%_of_biaxial_strain": {"(0 0 1)": {"HSE06": 47, "DD-r²SCAN": 42, "r²SCAN": 41}}, "meV_per_%_of_strain_under_uniaxial_stress": {"[1 0 0]": {"HSE06": 44, "DD-r²SCAN": 44, "r²SCAN": 42}}}}], "levels": [{"transition": "(+1/0)", "notes": ["These charges' lowest forms are different centres, on unlike sites, along unlike axes or with their parts exchanged. So this level and its shifts hold only if the defect can move from one to the other."], "above_the_valence_band_eV": {"HSE06": 3.26, "DD-r²SCAN": 3.54, "r²SCAN": 2.65}, "growth_of_its_distance_from_the_valence_band_meV_per_GPa": {"HSE06": -2, "DD-r²SCAN": 2, "r²SCAN": 1}, "growth_of_its_distance_from_the_conduction_band_meV_per_GPa": {"HSE06": 13, "DD-r²SCAN": 12, "r²SCAN": 13}}, {"transition": "(0/-1)", "above_the_valence_band_eV": {"HSE06": 3.66, "DD-r²SCAN": 3.92, "r²SCAN": 2.96}, "growth_of_its_distance_from_the_valence_band_meV_per_GPa": {"HSE06": 13, "DD-r²SCAN": 15, "r²SCAN": 13}, "growth_of_its_distance_from_the_conduction_band_meV_per_GPa": {"HSE06": -2, "DD-r²SCAN": -2, "r²SCAN": 0}}], "agreement_of_the_methods": "Each of the defect's volumes and slopes has 3 methods. Of the 13 that aren't close to zero, they agree on every sign, and their range is a median 14% of the largest size. They agree on the order of the charges' volumes.", "series_in_HSE06": {"hydrostatic_pressure": {"volume_change_%": [-1.5, 0.0, 1.5], "pressure_GPa": [3.38, 0.0, -3.06], "band_gap_eV": [5.668, 5.627, 5.598], "charge_+1": {"change_in_formation_energy_meV": [-87, 0, 59], "the_same_at_the_conduction_band_meV": [-46, 0, 30], "mean_distance_from_Sc_to_its_5_nearest_O_Å": [2.125, 2.132, 2.138], "mean_distance_from_W_to_its_4_nearest_O_Å": [1.917, 1.91, 1.898]}, "charge_0": {"change_in_formation_energy_meV": [-87, 0, 74], "mean_distance_from_W_to_its_6_nearest_O_Å": [2.02, 2.024, 2.027], "mean_distance_from_Sc_to_its_6_nearest_O_Å": [2.136, 2.143, 2.148]}, "charge_-1": {"change_in_formation_energy_meV": [-39, 0, 40], "mean_distance_from_W_to_its_7_nearest_O_Å": [2.098, 2.108, 2.119], "mean_distance_from_Sc_to_its_6_nearest_O_Å": [2.148, 2.156, 2.164]}, "(+1/0)_between_different_centres_above_the_valence_band_eV": [3.264, 3.264, 3.279], "(0/-1)_above_the_valence_band_eV": [3.706, 3.658, 3.624]}, "biaxial_strain_on_(0 0 1)": {"strain_%": [-2.0, -1.0, 0.0, 1.0, 2.0], "stress_GPa": [-10.21, -4.89, 0.0, 4.36, 8.01], "volume_change_per_unit_strain": 1.42, "band_gap_eV": [5.648, 5.638, 5.627, 5.625, 5.643], "rise_of_the_valence_top_beyond_its_mean_slope_meV": [0, -1, 0, -4, -19], "charge_+1": {"change_in_formation_energy_meV": [-181, -77, 0, 31, -88], "the_same_at_the_conduction_band_meV": [-159, -65, 0, 30, -72], "mean_distance_from_Sc_to_its_5_nearest_O_Å": [2.123, 2.127, 2.132, 2.135, 2.14], "mean_distance_from_W_to_its_4_nearest_O_Å": [1.931, 1.922, 1.91, 1.892, 1.861]}, "charge_0": {"change_in_formation_energy_meV": [-199, -90, 0, 62, 23], "mean_distance_from_W_to_its_6_nearest_O_Å": [2.016, 2.021, 2.024, 2.024, 2.001], "mean_distance_from_Sc_to_its_6_nearest_O_Å": [2.132, 2.138, 2.143, 2.146, 2.146]}, "charge_-1": {"change_in_formation_energy_meV": [-120, -53, 0, 43, 83], "mean_distance_from_W_to_its_7_nearest_O_Å": [2.088, 2.098, 2.108, 2.119, 2.131], "mean_distance_from_Sc_to_its_6_nearest_O_Å": [2.141, 2.149, 2.156, 2.162, 2.166]}, "(+1/0)_between_different_centres_above_the_valence_band_eV": [3.246, 3.251, 3.264, 3.294, 3.376], "(0/-1)_above_the_valence_band_eV": [3.736, 3.695, 3.658, 3.639, 3.717]}, "uniaxial_stress_along_[1 0 0]": {"strain_%": [-1.0, 0.0, 1.0], "stress_GPa": [-3.24, 0.0, 2.98], "volume_change_per_unit_strain": 0.55, "band_gap_eV": [5.607, 5.627, 5.648], "charge_+1": {"change_in_formation_energy_meV": [12, 0, -28], "the_same_at_the_conduction_band_meV": [-7, 0, -6], "mean_distance_from_Sc_to_its_5_nearest_O_Å": [2.132, 2.132, 2.13], "mean_distance_from_W_to_its_4_nearest_O_Å": [1.918, 1.91, 1.899]}, "charge_0": {"change_in_formation_energy_meV": [-28, 0, 18], "mean_distance_from_W_to_its_6_nearest_O_Å": [2.024, 2.024, 2.023], "mean_distance_from_Sc_to_its_6_nearest_O_Å": [2.143, 2.143, 2.142]}, "charge_-1": {"change_in_formation_energy_meV": [-48, 0, 41], "mean_distance_from_W_to_its_7_nearest_O_Å": [2.104, 2.108, 2.113], "mean_distance_from_Sc_to_its_6_nearest_O_Å": [2.155, 2.156, 2.157]}, "(+1/0)_between_different_centres_above_the_valence_band_eV": [3.224, 3.264, 3.309], "(0/-1)_above_the_valence_band_eV": [3.638, 3.658, 3.682]}}, "run_times": ["HSE06 relaxation and search for lower states of the perfect supercell, in the DFT code (144 atoms): 38 s on one H100.", "HSE06 relaxation and search for lower states, in the DFT code, 4 runs (144 atoms): 39 to 57 s each on one H100.", "HSE06 relaxations and searches for lower states under strain of the perfect supercell, in the DFT code, 2 runs (144 atoms): 71 to 140 s each on one H200.", "HSE06 relaxations and searches for lower states under strain of the perfect supercell, in the DFT code (144 atoms): 72 s on one H100.", "HSE06 relaxations and searches for lower states under strain, in the DFT code, 3 runs (144 atoms): 251 to 351 s each on one H100.", "DD-r²SCAN relaxation and search for lower states of the perfect supercell, in the DFT code (144 atoms): 51 s on one H100.", "DD-r²SCAN relaxation and search for lower states, in the DFT code, 3 runs (144 atoms): 52 to 86 s each on one H100.", "r²SCAN relaxation and search for lower states of the perfect supercell, in the DFT code (144 atoms): 185 s on 8 vCPUs (AMD EPYC).", "r²SCAN relaxation and search for lower states, in the DFT code, 3 runs (144 atoms): 327 to 471 s each on 8 vCPUs (AMD EPYC 9755)."]}